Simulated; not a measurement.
{"material": "Fm-3m Co₂FeSi(110) on F-43m AlSb(110)", "family": "metals on semiconductors and insulators", "design": {"substrate": "AlSb", "film": "Co2FeSi", "fit": 1}, "method": "One abrupt interface between two stoichiometric slabs in vacuum, at 0 K, with the film strained to the substrate. Indices are on the axes of each space group's standard setting. Each crystal was relaxed beforehand in r²SCAN+rVV10 in VASP. The learned potential PET-MAD ranked its faces and endings, and with D3 chose the arrangement, and but for magnetic metals and some other magnets set the film's thinning and inner displacements and each slab's far face, which DFT holds as they are. r²SCAN+rVV10 in our DFT code (PAW, 480 eV, dipole correction) relaxed up to 6 Å on each side of the interface, and the same atoms of each slab alone, for up to three pairs of endings. The values are those of the pair with the highest work of separation less the cost of its two cuts, which is the potential's less what the bare slabs gain in DFT. Band edges are those of the unstrained bulk crystals in HSE06, plus any spin–orbit shift from r²SCAN in VASP, lined up by the atoms' potentials in each slab's middle, and followed to the interface along any field there.", "check_against_measurements": {"summary": "The barriers were compared with published measurements on 249 pairs, whatever face was measured and with a pair's two barriers related by its measured gap, and were 0.45 eV off for electrons and 0.53 for holes (root mean square), with the largest misses on wide gaps. Their differences between two substrates under one metal beat predicting none, though for electrons only narrowly without the gaps of over 5 eV, but those between two metals on one substrate didn't: they were 0.44 eV off against 0.38, though 70% of those measured at 0.2 eV or more had the right sign. The works were compared with those of 62 pairs, mostly from liquid drops on ceramics or glass and then raised by 28% (the median by which the solid metals' calculated surface energies exceed their liquids' measured surface tensions), and were 0.76 J/m² too high on average, most of all on nitrides, SiC and diamond, and their differences were worse than predicting none (1.04 against 0.54 J/m²). The dipole is unchecked. Where two metals' barriers were calculated to differ by 0.65 eV or more, the measured difference was typically a third of that, so a ranking of metals is the calculation's, and may not hold in real contacts. The 25 electron barriers that were calculated at 0.6 eV or less, with 1.5 eV or more for holes, were 0.5 eV too low on average. About a fifth of the library was added after this comparison: most of its magnets, ordered alloys and semimetals, every crystal of over 24 atoms, and those with Pr, Nd or a noble gas. Eleven electron barriers with those metals, seven of them Cr's, were then 0.77 eV off, or 0.43 without Cr on BN, which was 2.2 eV too low. Three more were stopped unfinished.", "properties": {"electron barrier": {"bar": "missed, with an error in a change of substrate of 0.63 eV, against a bar of 0.40 and 1.31 for predicting no change", "least_change_taken_as_resolved": "0.65 eV"}, "hole barrier": {"bar": "missed, with an error in a change of substrate of 0.80 eV, against a bar of 0.40 and 1.71 for predicting no change", "least_change_taken_as_resolved": "0.8 eV"}}, "failed": {"a barrier's change between two metals on one substrate": "an error of 0.44 eV, against a bar of 0.40 and 0.38 for predicting no change", "work of separation": "an error in a change of 1.04 J/m², against a bar of 0.45 and 0.54 for predicting no change"}}, "known_limit": "Against measurements of liquid metals on crystals with a gap, this method's works of separation did worse than predicting no change. They are those of ideal, clean faces, and can be many times the measured ones, above all on diamond, SiC and nitrides. Our DFT code often warns that a k-mesh, which is shifted off Γ, lacks the crystal's symmetry. For 107 bulk crystals with that warning, the HSE06 gaps were within 0.1 eV of VASP's. Its effect on the slabs is untested.", "warnings": ["r²SCAN often makes a magnetic metal's moments too large, as it may Co₂FeSi's.", "Nothing tests how far the two crystals would react in time, or whether this interface could be grown. Other faces, endings or oxygen contents can give very different values."], "substrate": {"formula": "AlSb", "space_group": "F-43m", "lattice_lengths_A": [6.165, 6.165, 6.165], "face": "(110)", "cells_in_the_ending": 1, "outer_planes_before_relaxing": "AlSb, AlSb at 2.2 Å", "on_the_relaxed_bare_face": "each element's outermost atom lies at a depth of 0.0 Å for Sb and 0.8 Å for Al", "hse06_gap_eV": 1.55, "r2scan_rvv10_gap_without_spin_orbit_coupling_eV": 1.45, "spin_orbit_coupling_included": true, "bare_ionisation_energy_eV": 5.07, "bare_electron_affinity_eV": 3.51}, "film": {"formula": "Co2FeSi", "space_group": "Fm-3m", "lattice_lengths_A": [5.587, 5.587, 5.587], "face": "(110)", "cells_in_the_ending": 1, "outer_planes_before_relaxing": "Co₂FeSi, Co₂FeSi at 2.0 Å", "on_the_relaxed_bare_face": "each element's outermost atom lies at a depth of 0.0 Å for Si, 0.0 Å for Fe and 0.2 Å for Co", "note": "The lattice lengths are the unstrained crystal's, and the bare levels the strained film's.", "bare_work_function_eV": 5.07}, "fit": "4 cells of Co₂FeSi(110) on 3 of AlSb(110), with [1-10] along [1-1-2], in 80.6 Å² and 162 atoms; the film is strained by −4.4% and −4.4% in the plane and +4.9% along its normal", "values": {"electron_barrier_eV": 0.78, "hole_barrier_eV": 0.77, "work_of_separation_J_per_m2": 1.73, "shortest_distance_across_A": 2.38, "interface_dipole_eV": 0.78}, "standard_errors": {}, "definitions": {"electron_barrier_eV": "The substrate's conduction edge less the Fermi level.", "hole_barrier_eV": "The Fermi level less the substrate's valence edge.", "work_of_separation_J_per_m2": "The energy to part the interface into two relaxed slabs, with the film still strained.", "shortest_distance_across_A": "The shortest distance between an atom of the substrate and one of the film.", "interface_dipole_eV": "How far joining raises the film's levels against the substrate's, from where a common vacuum level puts them."}, "search": ["the learned potential PET-MAD, with D3's dispersion, relaxed 32 placings, and has a work of separation of 1.64 J/m² for this one", "AlSb ends, before relaxing and in one cell of its face, in AlSb, AlSb at 2.2 Å", "Co₂FeSi ends, before relaxing and in one cell of its face, in Co₂FeSi, Co₂FeSi at 2.0 Å", "the potential has no spin, and was given Ni in place of Co and Cr in place of Fe", "in the search, magnetic Co₂FeSi kept its bulk's structure throughout"], "other_endings": [], "bonding": "shortest distance across 2.38 Å (Co–Al, the film's atom first); contacts within 1.17 times their covalent radii and 0.7 Å of both atoms' shortest: Co–Al 5.0 per nm² at 2.38–2.55 Å, Fe–Al 2.5 per nm² at 2.47–2.49 Å, Co–Sb 5.0 per nm² at 2.59–2.75 Å, Si–Al 1.2 per nm² at 2.69 Å, Fe–Sb 5.0 per nm² at 2.70–2.90 Å, Si–Sb 2.5 per nm² at 2.73–2.86 Å", "magnetism": ["bulk Co₂FeSi is ferromagnetic, with 1.5 µB on Co and 3.1 µB on Fe and 6.0 µB for each formula unit, which came lowest from 10 collinear starts in VASP's r²SCAN before it was relaxed, by 186 meV for each magnetic atom; longer and non-collinear orders weren't tried, and the real crystal's may differ", "in our DFT code's spheres, which differ from VASP's, its magnetic atoms nearest the interface have 1.1 to 1.5 µB on Co and 2.8 to 3.1 µB on Fe, against 1.3 µB on Co and 3.1 µB on Fe at the bare face; inside the slab they have 1.4 µB on Co and 3.0 µB on Fe", "with spins started as in the bulk, the joined cell has 133.9 µB, and its parts 133.6"], "moments_of_the_structures_atoms_bohr_magnetons": [0.0, -0.0, 0.0, -0.0, 0.0, -0.0, -0.0, -0.0, 0.0, -0.0, 0.0, -0.0, 0.0, -0.0, 0.0, 0.0, -0.0, -0.0, 0.01, 0.01, -0.01, 0.0, 0.0, -0.0, 0.0, 0.0, -0.0, -0.0, 0.0, 0.0, -0.0, -0.0, 0.0, 0.0, -0.0, -0.0, 0.0, 0.0, 0.0, -0.0, 0.02, 0.01, -0.02, 0.04, 0.0, 0.0, 0.0, -0.0, 0.0, 0.0, 0.0, -0.0, 0.0, 0.0, 0.0, -0.0, 0.0, 0.0, 0.0, -0.0, 0.0, 0.0, 0.01, 0.0, -0.01, 0.01, 1.47, 1.47, 2.99, -0.05, 1.44, 1.42, 2.94, -0.01, 1.44, 1.44, 2.99, -0.01, 1.42, 1.46, 2.99, -0.01, 1.38, 1.36, 2.92, -0.02, 1.27, 1.19, 3.03, -0.04, 1.46, 1.46, 2.99, -0.05, 1.42, 1.43, 2.95, -0.01, 1.45, 1.44, 2.99, -0.01, 1.44, 1.43, 2.98, -0.01, 1.36, 1.45, 2.92, -0.01, 1.31, 1.12, 2.91, -0.01, 1.47, 1.47, 2.99, -0.06, 1.44, 1.42, 2.94, -0.01, 1.44, 1.45, 2.99, -0.01, 1.43, 1.46, 2.99, -0.01, 1.41, 1.37, 2.92, -0.01, 1.19, 1.12, 2.77, -0.03, 1.46, 1.46, 2.99, -0.05, 1.42, 1.43, 2.95, -0.01, 1.45, 1.43, 2.99, -0.01, 1.43, 1.44, 2.98, -0.01, 1.35, 1.39, 2.92, -0.01, 1.54, 1.15, 3.11, -0.03], "structure": {"cell_A": [[4.359, 6.165, 0.0], [-8.719, 6.165, 0.0], [0.0, 0.0, 48.0]], "symbols": "Al Sb Al Sb Al Sb Al Sb Al Sb Al Sb Al Sb Al Sb Al Sb Al Sb Al Sb Al Sb Al Sb Al Sb Al Sb Al Sb Al Sb Al Sb Al Sb Al Sb Al Sb Al Sb Al Sb Al Sb Al Sb Al Sb Al Sb Al Sb Al Sb Al Sb Al Sb Al Sb Al Sb Co Co Fe Si Co Co Fe Si Co Co Fe Si Co Co Fe Si Co Co Fe Si Co Co Fe Si Co Co Fe Si Co Co Fe Si Co Co Fe Si Co Co Fe Si Co Co Fe Si Co Co Fe Si Co Co Fe Si Co Co Fe Si Co Co Fe Si Co Co Fe Si Co Co Fe Si Co Co Fe Si Co Co Fe Si Co Co Fe Si Co Co Fe Si Co Co Fe Si Co Co Fe Si Co Co Fe Si", "substrate_atoms": 66, "positions_from_the_learned_potential_A": [[-4.37, 6.65, 7.52], [-2.18, 7.9, 6.71], [-2.18, 9.22, 9.04], [-4.36, 10.77, 9.17], [-4.36, 6.19, 11.33], [-2.18, 7.74, 11.29], [-2.18, 9.25, 13.49], [-4.36, 10.79, 13.49], [-4.36, 6.17, 15.67], [-2.18, 7.71, 15.67], [-2.18, 9.25, 17.85], [-4.36, 10.79, 17.85], [-4.36, 6.17, 20.03], [-2.18, 7.71, 20.03], [-2.18, 9.25, 22.21], [-4.36, 10.79, 22.21], [-4.36, 6.2, 24.35], [-2.16, 7.72, 24.4], [-2.14, 9.35, 26.51], [-4.4, 10.73, 26.59], [-4.24, 6.13, 28.85], [-1.97, 7.65, 28.57], [-0.01, 0.49, 7.52], [-6.54, 7.9, 6.71], [-6.54, 9.22, 9.04], [0.0, 4.61, 9.17], [-0.0, 0.02, 11.33], [-6.54, 7.74, 11.29], [-6.54, 9.25, 13.49], [0.0, 4.62, 13.49], [0.0, 0.0, 15.67], [-6.54, 7.71, 15.67], [-6.54, 9.25, 17.85], [0.0, 4.62, 17.85], [-8.72, 6.17, 20.03], [-6.54, 7.71, 20.03], [2.18, 3.08, 22.21], [0.0, 4.62, 22.21], [-4.39, 12.28, 24.4], [-6.57, 7.65, 24.35], [-6.55, 9.16, 26.5], [0.04, 4.54, 26.52], [4.07, 6.03, 28.81], [-6.6, 7.66, 28.75], [-0.01, 6.65, 7.52], [-2.18, 1.73, 6.71], [-2.18, 3.06, 9.04], [-4.36, 4.61, 9.17], [-0.0, 6.19, 11.33], [-2.18, 1.57, 11.29], [-2.18, 3.08, 13.49], [-4.36, 4.62, 13.49], [0.0, 6.17, 15.67], [-2.18, 1.54, 15.67], [-2.18, 3.08, 17.85], [-4.36, 4.62, 17.85], [0.0, 6.17, 20.03], [-2.18, 1.54, 20.03], [-2.18, 3.08, 22.21], [-4.36, 4.62, 22.21], [0.0, 6.16, 24.38], [2.17, 7.68, 24.36], [-2.23, 3.21, 26.39], [-4.38, 4.74, 26.57], [0.09, 5.89, 28.77], [1.94, 7.86, 28.53], [-2.23, 6.93, 41.29], [-4.41, 8.47, 41.29], [-2.23, 9.24, 41.29], [-4.41, 10.78, 41.29], [-3.32, 10.01, 39.22], [-1.14, 8.47, 39.22], [-5.5, 9.24, 39.22], [-3.32, 7.7, 39.22], [-2.23, 6.93, 37.15], [-4.41, 8.47, 37.15], [-2.23, 9.24, 37.15], [-4.41, 10.78, 37.15], [-3.32, 10.01, 35.08], [-1.14, 8.47, 35.08], [-5.5, 9.24, 35.08], [-3.32, 7.7, 35.08], [-2.23, 6.93, 33.01], [-4.41, 8.47, 33.01], [-2.23, 9.24, 33.01], [-4.41, 10.78, 33.01], [-3.32, 10.01, 30.93], [-1.14, 8.47, 30.93], [-5.5, 9.24, 30.93], [-3.32, 7.7, 30.93], [2.13, 3.85, 41.29], [-0.05, 5.39, 41.29], [2.13, 6.16, 41.29], [-0.05, 7.7, 41.29], [1.04, 6.93, 39.22], [3.22, 5.39, 39.22], [-1.14, 6.16, 39.22], [1.04, 4.62, 39.22], [2.13, 3.85, 37.15], [-0.05, 5.39, 37.15], [2.13, 6.16, 37.15], [-0.05, 7.7, 37.15], [1.04, 6.93, 35.08], [3.22, 5.39, 35.08], [-1.14, 6.16, 35.08], [1.04, 4.62, 35.08], [2.13, 3.85, 33.01], [-0.05, 5.39, 33.01], [2.13, 6.16, 33.01], [-0.05, 7.7, 33.01], [1.04, 6.93, 30.93], [3.22, 5.39, 30.93], [-1.14, 6.16, 30.93], [1.04, 4.62, 30.93], [-4.41, 3.85, 41.29], [-6.59, 5.39, 41.29], [-4.41, 6.16, 41.29], [-6.59, 7.7, 41.29], [-5.5, 6.93, 39.22], [-3.32, 5.39, 39.22], [-7.68, 6.16, 39.22], [-5.5, 4.62, 39.22], [-4.41, 3.85, 37.15], [-6.59, 5.39, 37.15], [-4.41, 6.16, 37.15], [-6.59, 7.7, 37.15], [-5.5, 6.93, 35.08], [-3.32, 5.39, 35.08], [-7.68, 6.16, 35.08], [-5.5, 4.62, 35.08], [-4.41, 3.85, 33.01], [-6.59, 5.39, 33.01], [-4.41, 6.16, 33.01], [-6.59, 7.7, 33.01], [-5.5, 6.93, 30.93], [-3.32, 5.39, 30.93], [-7.68, 6.16, 30.93], [-5.5, 4.62, 30.93], [-0.05, 0.77, 41.29], [-2.23, 2.31, 41.29], [-0.05, 3.08, 41.29], [-2.23, 4.62, 41.29], [-1.14, 3.85, 39.22], [1.04, 2.31, 39.22], [-3.32, 3.08, 39.22], [-1.14, 1.54, 39.22], [-0.05, 0.77, 37.15], [-2.23, 2.31, 37.15], [-0.05, 3.08, 37.15], [-2.23, 4.62, 37.15], [-1.14, 3.85, 35.08], [1.04, 2.31, 35.08], [-3.32, 3.08, 35.08], [-1.14, 1.54, 35.08], [-0.05, 0.77, 33.01], [-2.23, 2.31, 33.01], [-0.05, 3.08, 33.01], [-2.23, 4.62, 33.01], [-1.14, 3.85, 30.93], [1.04, 2.31, 30.93], [-3.32, 3.08, 30.93], [-1.14, 1.54, 30.93]], "relaxed_positions_A": [[-4.37, 6.65, 7.52], [-2.18, 7.9, 6.71], [-2.18, 9.22, 9.04], [-4.36, 10.77, 9.17], [-4.36, 6.19, 11.33], [-2.18, 7.74, 11.29], [-2.18, 9.25, 13.49], [-4.36, 10.79, 13.49], [-4.36, 6.17, 15.67], [-2.18, 7.71, 15.67], [-2.18, 9.25, 17.85], [-4.36, 10.79, 17.85], [-4.36, 6.17, 20.03], [-2.18, 7.71, 20.03], [-2.18, 9.25, 22.21], [-4.36, 10.79, 22.21], [-4.34, 6.2, 24.36], [-2.14, 7.71, 24.38], [-2.09, 9.34, 26.48], [-4.4, 10.65, 26.52], [-4.17, 6.18, 28.93], [-1.94, 7.69, 28.56], [-0.01, 0.49, 7.52], [-6.54, 7.9, 6.71], [-6.54, 9.22, 9.04], [0.0, 4.61, 9.17], [-0.0, 0.02, 11.33], [-6.54, 7.74, 11.29], [-6.54, 9.25, 13.49], [0.0, 4.62, 13.49], [0.0, 0.0, 15.67], [-6.54, 7.71, 15.67], [-6.54, 9.25, 17.85], [0.0, 4.62, 17.85], [-8.72, 6.17, 20.03], [-6.54, 7.71, 20.03], [2.18, 3.08, 22.21], [0.0, 4.62, 22.21], [-4.4, 12.3, 24.4], [-6.57, 7.64, 24.34], [-6.54, 9.09, 26.53], [0.07, 4.53, 26.52], [4.05, 5.7, 28.85], [-6.73, 7.59, 28.79], [-0.01, 6.65, 7.52], [-2.18, 1.73, 6.71], [-2.18, 3.06, 9.04], [-4.36, 4.61, 9.17], [-0.0, 6.19, 11.33], [-2.18, 1.57, 11.29], [-2.18, 3.08, 13.49], [-4.36, 4.62, 13.49], [0.0, 6.17, 15.67], [-2.18, 1.54, 15.67], [-2.18, 3.08, 17.85], [-4.36, 4.62, 17.85], [0.0, 6.17, 20.03], [-2.18, 1.54, 20.03], [-2.18, 3.08, 22.21], [-4.36, 4.62, 22.21], [0.03, 6.16, 24.39], [2.17, 7.73, 24.4], [-2.25, 3.24, 26.47], [-4.38, 4.8, 26.61], [0.12, 5.93, 28.76], [2.15, 7.78, 28.56], [-2.25, 6.96, 41.15], [-4.43, 8.5, 41.15], [-2.25, 9.27, 41.15], [-4.43, 10.81, 41.15], [-3.34, 10.04, 39.08], [-1.16, 8.5, 39.08], [-5.52, 9.27, 39.08], [-3.34, 7.73, 39.08], [-2.25, 6.96, 37.01], [-4.43, 8.5, 37.01], [-2.25, 9.27, 37.01], [-4.43, 10.81, 37.01], [-3.34, 10.03, 35.0], [-1.17, 8.49, 34.99], [-5.53, 9.27, 34.99], [-3.35, 7.73, 34.98], [-2.24, 6.94, 32.99], [-4.46, 8.51, 32.98], [-2.26, 9.27, 32.97], [-4.43, 10.81, 32.97], [-3.37, 10.05, 31.06], [-1.22, 8.51, 30.96], [-5.5, 9.3, 30.73], [-3.37, 7.75, 31.04], [2.11, 3.87, 41.15], [-0.07, 5.42, 41.15], [2.11, 6.19, 41.15], [-0.07, 7.73, 41.15], [1.02, 6.96, 39.08], [3.2, 5.42, 39.08], [-1.16, 6.19, 39.08], [1.02, 4.64, 39.08], [2.11, 3.87, 37.01], [-0.07, 5.42, 37.01], [2.11, 6.19, 37.01], [-0.07, 7.73, 37.01], [1.01, 6.95, 34.99], [3.18, 5.42, 34.99], [-1.16, 6.18, 34.98], [1.01, 4.64, 34.97], [2.12, 3.86, 32.97], [-0.09, 5.43, 32.95], [2.09, 6.19, 32.95], [-0.08, 7.72, 32.87], [1.02, 6.93, 30.92], [3.2, 5.4, 31.06], [-1.23, 6.16, 30.83], [1.05, 4.61, 30.92], [-4.43, 3.87, 41.15], [-6.61, 5.42, 41.15], [-4.43, 6.19, 41.15], [-6.61, 7.73, 41.15], [-5.52, 6.96, 39.08], [-3.34, 5.42, 39.08], [-7.7, 6.19, 39.08], [-5.52, 4.64, 39.08], [-4.43, 3.87, 37.01], [-6.61, 5.42, 37.01], [-4.43, 6.19, 37.01], [-6.61, 7.73, 37.01], [-5.52, 6.95, 35.01], [-3.35, 5.41, 34.99], [-7.7, 6.18, 35.01], [-5.52, 4.64, 34.98], [-4.42, 3.84, 32.95], [-6.62, 5.44, 32.99], [-4.44, 6.19, 32.99], [-6.61, 7.73, 32.94], [-5.49, 6.94, 30.97], [-3.41, 5.4, 31.05], [-7.69, 6.16, 30.87], [-5.56, 4.62, 30.95], [-0.07, 0.79, 41.15], [-2.25, 2.33, 41.15], [-0.07, 3.1, 41.15], [-2.25, 4.64, 41.15], [-1.16, 3.87, 39.08], [1.02, 2.33, 39.08], [-3.34, 3.1, 39.08], [-1.16, 1.56, 39.08], [-0.07, 0.79, 37.01], [-2.25, 2.33, 37.01], [-0.07, 3.1, 37.01], [-2.25, 4.64, 37.01], [-1.16, 3.87, 34.98], [1.0, 2.34, 34.99], [-3.35, 3.1, 34.97], [-1.17, 1.56, 34.98], [-0.05, 0.78, 33.03], [-2.28, 2.34, 32.95], [-0.09, 3.12, 32.93], [-2.24, 4.63, 32.9], [-1.14, 3.85, 30.87], [1.03, 2.33, 31.03], [-3.41, 3.13, 30.72], [-1.09, 1.52, 31.05]], "largest_force_eV_per_A": 0.076}, "run_times": ["structure search with the learned potential PET-MAD and D3 (162 atoms): 237 s on 16 vCPUs (AMD EPYC).", "r²SCAN+rVV10 potentials and edges of a bulk crystal in our DFT code (2 atoms): 8 s on 16 vCPUs (AMD EPYC).", "HSE06 band edges of a bulk crystal in our DFT code (2 atoms): 15 s on 16 vCPUs (AMD EPYC).", "r²SCAN+rVV10 relaxation of a slab in our DFT code, 3 runs (66 to 162 atoms): 50 to 2,484 s each on 16 vCPUs (AMD EPYC, Intel Xeon).", "r²SCAN+rVV10 single point of a slab in our DFT code (162 atoms): 563 s on 60 vCPUs (AMD EPYC).", "r²SCAN+rVV10 single point of a slab in our DFT code, 2 runs (66 to 96 atoms): 90 to 514 s each on 16 vCPUs (Intel Xeon)."]}